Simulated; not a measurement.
{"material": "Fd-3m Bi₂Ru₂O₇(111) on R-3m GeSb₂Te₄(0001)", "family": "metals on semiconductors and insulators", "design": {"substrate": "GeSb2Te4", "film": "Bi2Ru2O7", "fit": 1}, "method": "One abrupt interface between two stoichiometric slabs in vacuum, at 0 K, with the film strained to the substrate. Indices are on the axes of each space group's standard setting. Each crystal was relaxed beforehand in r²SCAN+rVV10 in VASP. The learned potential PET-MAD ranked its faces and endings, and with D3 chose the arrangement, and but for magnetic metals and some other magnets set the film's thinning and inner displacements and each slab's far face, which DFT holds as they are. r²SCAN+rVV10 in our DFT code (PAW, 480 eV, dipole correction) relaxed up to 6 Å on each side of the interface, and the same atoms of each slab alone, for up to three pairs of endings. The values are those of the pair with the highest work of separation less the cost of its two cuts, which is the potential's less what the bare slabs gain in DFT. Band edges are those of the unstrained bulk crystals in HSE06, plus any spin–orbit shift, lined up by the atoms' potentials in each slab's middle, and followed to the interface along any field there. The spin–orbit shifts of GeSb₂Te₄ are HSE06's own, on that build. They're how far the whole zone's edges move, against the mean potential, when the coupling is turned on.", "check_against_measurements": {"summary": "The barriers were compared with published measurements on 249 pairs, whatever face was measured and with a pair's two barriers related by its measured gap, and were 0.45 eV off for electrons and 0.53 for holes (root mean square), with the largest misses on wide gaps. Their differences between two substrates under one metal beat predicting none, though for electrons only narrowly without the gaps of over 5 eV, but those between two metals on one substrate didn't: they were 0.44 eV off against 0.38, though 70% of those measured at 0.2 eV or more had the right sign. The works were compared with those of 62 pairs, mostly from liquid drops on ceramics or glass and then raised by 28% (the median by which the solid metals' calculated surface energies exceed their liquids' measured surface tensions), and were 0.76 J/m² too high on average, most of all on nitrides, SiC and diamond, and their differences were worse than predicting none (1.04 against 0.54 J/m²). The dipole is unchecked. Where two metals' barriers were calculated to differ by 0.65 eV or more, the measured difference was typically a third of that, so a ranking of metals is the calculation's, and may not hold in real contacts. The 25 electron barriers that were calculated at 0.6 eV or less, with 1.5 eV or more for holes, were 0.5 eV too low on average. About a fifth of the library was added after this comparison: most of its magnets, ordered alloys and semimetals, every crystal of over 24 atoms, and those with Pr, Nd or a noble gas. Eleven electron barriers with those metals, seven of them Cr's, were then 0.77 eV off, or 0.43 without Cr on BN, which was 2.2 eV too low. Three more were stopped unfinished.", "properties": {"electron barrier": {"bar": "missed, with an error in a change of substrate of 0.63 eV, against a bar of 0.40 and 1.31 for predicting no change", "least_change_taken_as_resolved": "0.65 eV"}, "hole barrier": {"bar": "missed, with an error in a change of substrate of 0.80 eV, against a bar of 0.40 and 1.71 for predicting no change", "least_change_taken_as_resolved": "0.8 eV"}}, "failed": {"a barrier's change between two metals on one substrate": "an error of 0.44 eV, against a bar of 0.40 and 0.38 for predicting no change", "work of separation": "an error in a change of 1.04 J/m², against a bar of 0.45 and 0.54 for predicting no change"}}, "known_limit": "Against measurements of liquid metals on crystals with a gap, this method's works of separation did worse than predicting no change. They are those of ideal, clean faces, and can be many times the measured ones, above all on diamond, SiC and nitrides. Our DFT code often warns that a k-mesh, which is shifted off Γ, lacks the crystal's symmetry. For 107 bulk crystals with that warning, the HSE06 gaps were within 0.1 eV of VASP's. Its effect on the slabs is untested.", "warnings": ["GeSb₂Te₄ is a small ordered cell, which stands for a crystal whose mixed atoms are usually disordered. Its gap and band edges may differ from a random one's by a few tenths of an eV.", "Nothing tests how far the two crystals would react in time, or whether this interface could be grown. Other faces, endings or oxygen contents can give very different values."], "caution": "Some of these results are doubtful; see the notes after them.", "substrate": {"formula": "GeSb2Te4", "space_group": "R-3m", "lattice_lengths_A": [4.26, 4.26, 41.25], "face": "(0001)", "cells_in_the_ending": 1, "outer_planes_before_relaxing": "Te, Sb at 1.7 Å", "on_the_relaxed_bare_face": "each element's outermost atom lies at a depth of 0.0 Å for Te, 1.7 Å for Sb and 5.4 Å for Ge", "hse06_gap_eV": 0.12, "r2scan_rvv10_gap_without_spin_orbit_coupling_eV": 0.31, "spin_orbit_coupling_included": true, "bare_ionisation_energy_eV": 4.57, "bare_electron_affinity_eV": 4.44}, "film": {"formula": "Bi2Ru2O7", "space_group": "Fd-3m", "lattice_lengths_A": [10.266, 10.266, 10.266], "face": "(111)", "cells_in_the_ending": 1, "outer_planes_before_relaxing": "O₃, BiRu₃ at 0.5 Å, O₃ at 0.9 Å, O₄ at 2.5 Å", "on_the_relaxed_bare_face": "each element's outermost atom lies at a depth of 0.0 Å for O, 0.1 Å for Bi and 0.4 Å for Ru", "note": "The lattice lengths are the unstrained crystal's, and the bare levels the strained film's.", "bare_work_function_eV": 3.71}, "fit": "1 cell of Bi₂Ru₂O₇(111) on 3 of GeSb₂Te₄(0001), with [1-10] along [10-10], in 47.1 Å² and 86 atoms; the film is strained by +1.6% and +1.6% in the plane and −0.6% along its normal", "values": {"electron_barrier_eV": null, "hole_barrier_eV": null, "work_of_separation_J_per_m2": 0.52, "shortest_distance_across_A": 2.83, "interface_dipole_eV": null}, "standard_errors": {"electron_barrier_eV": null, "hole_barrier_eV": null, "interface_dipole_eV": null}, "definitions": {"electron_barrier_eV": "The substrate's conduction edge less the Fermi level.", "hole_barrier_eV": "The Fermi level less the substrate's valence edge.", "work_of_separation_J_per_m2": "The energy to part the interface into two relaxed slabs, with the film still strained.", "shortest_distance_across_A": "The shortest distance between an atom of the substrate and one of the film.", "interface_dipole_eV": "How far joining raises the film's levels against the substrate's, from where a common vacuum level puts them.", "standard_errors": "Rough allowances for tied endings, a field in a slab, charge in r²SCAN's bands or a semimetal's gap on the k-mesh. They aren't statistical, and leave out the method's own error."}, "search": ["the learned potential PET-MAD, with D3's dispersion, relaxed 32 placings of 2 pairs of endings, and has a work of separation of 0.61 J/m² for this one", "GeSb₂Te₄ ends, before relaxing and in one cell of its face, in Te, Sb at 1.7 Å", "Bi₂Ru₂O₇ ends, before relaxing and in one cell of its face, in O₃, BiRu₃ at 0.5 Å, O₃ at 0.9 Å, O₄ at 2.5 Å"], "other_endings": null, "bonding": "shortest distance across 2.83 Å (O–Te, the film's atom first); contacts within 1.17 times their covalent radii and 0.7 Å of both atoms' shortest: Ru–Te 6.4 per nm² at 2.92–3.00 Å", "structure": {"cell_A": [[0.0, 7.378, 0.0], [-6.39, -3.689, 0.0], [0.0, 0.0, 50.4]], "symbols": "Te Sb Te Ge Te Sb Te Te Sb Te Ge Te Sb Te Te Sb Te Ge Te Sb Te Te Sb Te Ge Te Sb Te Te Sb Te Ge Te Sb Te Te Sb Te Ge Te Sb Te O O O O Bi Bi Bi Ru O O O O O O O Bi Ru Ru Ru O O O O O O O Bi Bi Bi Ru O O O O O O O Bi Ru Ru Ru O O O", "substrate_atoms": 42, "positions_from_the_learned_potential_A": [[-4.26, 2.46, 6.63], [-2.12, 1.23, 8.33], [-4.26, 0.0, 10.34], [-4.26, 2.46, 12.0], [-2.13, 1.23, 13.69], [-2.13, 3.69, 15.7], [-4.26, 2.46, 17.4], [-2.13, 1.23, 20.35], [-4.26, 0.0, 22.05], [-4.26, 2.46, 24.06], [-2.13, 1.23, 25.75], [-2.16, 3.77, 27.46], [-4.25, 2.43, 29.68], [-2.02, 1.55, 31.34], [-6.39, -1.23, 6.63], [-4.25, 4.92, 8.33], [-6.39, -3.69, 10.34], [-6.39, -1.23, 12.0], [-4.26, 4.92, 13.69], [-4.26, -0.0, 15.7], [-6.39, -1.23, 17.4], [-4.26, -2.46, 20.35], [-6.39, -3.69, 22.05], [-6.39, -1.23, 24.06], [-4.26, -2.46, 25.75], [-4.19, -0.01, 27.44], [-0.03, 2.45, 29.5], [-4.56, -2.52, 31.25], [-2.13, 6.15, 6.63], [-6.38, 1.23, 8.33], [-2.13, 3.69, 10.34], [-2.13, 6.15, 12.0], [-0.0, 4.92, 13.69], [-0.0, 7.38, 15.7], [-2.13, 6.15, 17.4], [-0.0, 4.92, 20.35], [-2.13, 3.69, 22.05], [-2.13, -1.23, 24.06], [-0.0, 4.92, 25.75], [-0.03, 7.31, 27.47], [-2.13, 6.14, 29.2], [-6.24, 1.03, 31.25], [-1.37, 4.67, 43.7], [-1.27, 0.16, 43.77], [-3.81, -1.11, 43.73], [-4.29, 2.39, 43.45], [-5.69, 4.05, 42.88], [-2.21, 2.82, 42.74], [-5.04, 0.52, 42.66], [-2.19, -1.24, 42.86], [-0.07, 2.37, 42.05], [-3.02, 0.2, 41.68], [-2.89, 4.72, 41.66], [-0.43, 6.23, 41.71], [-5.05, 1.08, 40.28], [-5.12, 4.0, 40.24], [-2.5, 2.51, 40.28], [-0.07, 2.22, 39.87], [-3.19, 0.65, 39.8], [-6.35, 2.47, 39.78], [-3.17, 4.38, 39.79], [-1.24, 0.31, 39.39], [-1.29, 4.74, 39.3], [-3.81, -1.19, 39.3], [-3.44, 0.99, 37.9], [-3.37, 3.97, 37.89], [-5.92, 2.51, 37.89], [-6.36, -1.22, 37.46], [-1.13, 4.28, 36.84], [-4.2, -1.08, 36.98], [-0.93, 0.6, 36.67], [-4.24, 2.48, 36.9], [-2.12, 6.15, 35.78], [-5.14, 4.02, 35.93], [-5.1, 0.92, 35.97], [-2.44, 2.49, 35.97], [-0.79, 1.02, 34.41], [-0.77, 3.87, 34.42], [-4.61, -1.19, 34.24], [-2.42, -1.16, 33.69], [-5.24, 4.27, 33.99], [-2.11, 2.48, 34.03], [-5.32, 0.72, 34.04], [-3.3, 3.99, 33.74], [-3.38, 0.96, 33.76], [-5.73, 2.51, 33.73]], "relaxed_positions_A": [[-4.26, 2.46, 6.63], [-2.12, 1.23, 8.33], [-4.26, 0.0, 10.34], [-4.26, 2.46, 12.0], [-2.13, 1.23, 13.69], [-2.13, 3.69, 15.7], [-4.26, 2.46, 17.4], [-2.13, 1.23, 20.35], [-4.26, 0.0, 22.05], [-4.26, 2.46, 24.06], [-2.13, 1.23, 25.75], [-2.17, 3.76, 27.43], [-4.25, 2.44, 29.71], [-2.02, 1.51, 31.33], [-6.39, -1.23, 6.63], [-4.25, 4.92, 8.33], [-6.39, -3.69, 10.34], [-6.39, -1.23, 12.0], [-4.26, 4.92, 13.69], [-4.26, 0.0, 15.7], [-6.39, -1.23, 17.4], [-4.26, -2.46, 20.35], [-6.39, -3.69, 22.05], [-6.39, -1.23, 24.06], [-4.26, -2.46, 25.75], [-4.19, 0.0, 27.43], [-0.03, 2.46, 29.48], [-4.54, -2.5, 31.25], [-2.13, 6.15, 6.63], [-6.38, 1.23, 8.33], [-2.13, 3.69, 10.34], [-2.13, 6.15, 12.0], [0.0, 4.92, 13.69], [0.0, 7.38, 15.7], [-2.13, 6.15, 17.4], [0.0, 4.92, 20.35], [-2.13, 3.69, 22.05], [-2.13, -1.23, 24.06], [0.0, 4.92, 25.75], [-0.03, 7.32, 27.44], [-2.13, 6.14, 29.18], [-6.27, 1.03, 31.25], [-1.35, 4.64, 43.72], [-1.25, 0.14, 43.79], [-3.79, -1.14, 43.76], [-4.28, 2.36, 43.48], [-5.67, 4.02, 42.9], [-2.19, 2.8, 42.76], [-5.03, 0.49, 42.68], [-2.17, -1.26, 42.88], [-0.05, 2.34, 42.07], [-3.0, 0.17, 41.7], [-2.87, 4.69, 41.69], [-0.41, 6.2, 41.73], [-5.04, 1.05, 40.3], [-5.11, 3.97, 40.26], [-2.48, 2.48, 40.3], [-0.06, 2.19, 39.89], [-3.17, 0.62, 39.82], [-6.34, 2.44, 39.8], [-3.15, 4.35, 39.81], [-1.22, 0.28, 39.41], [-1.27, 4.72, 39.32], [-3.79, -1.21, 39.33], [-3.39, 0.97, 37.91], [-3.38, 4.0, 37.89], [-5.93, 2.42, 37.9], [-6.35, -1.24, 37.5], [-1.02, 4.32, 36.91], [-4.18, -1.2, 37.01], [-1.0, 0.62, 36.71], [-4.23, 2.46, 36.91], [-2.1, 6.13, 35.84], [-5.12, 3.98, 35.95], [-5.12, 0.94, 35.96], [-2.44, 2.45, 35.97], [-0.8, 0.98, 34.46], [-0.76, 3.85, 34.44], [-4.6, -1.21, 34.33], [-2.43, -1.17, 33.76], [-5.24, 4.25, 34.05], [-2.1, 2.48, 34.08], [-5.32, 0.7, 34.07], [-3.31, 3.99, 33.74], [-3.38, 0.94, 33.75], [-5.7, 2.49, 33.73]], "largest_force_eV_per_A": 0.046}, "notes_on_the_results": {"warnings": ["Spin–orbit coupling may close or invert GeSb₂Te₄'s gap, so its edges may be out by a few tenths of an eV.", "The Fermi level has reached r²SCAN's own conduction band, whose carriers hold it back, so the barriers are less sure. The edges are read just behind the relaxed atoms.", "In the joined cell, through much of the slab of Bi₂Ru₂O₇, some distances between neighbours have changed by about 0.3 Å beyond any strain, so it may no longer have the structure that is named.", "The comparison with measurements had no search of the whole zone, and took every spin–orbit shift from r²SCAN, so it doesn't test how the edges of GeSb₂Te₄ are found here."], "why_null": "Values of other_endings, electron_barrier_eV, hole_barrier_eV and interface_dipole_eV that aren't known to be sound are left out."}, "run_times": ["structure search with the learned potential PET-MAD and D3 (86 atoms): 244 s on 16 vCPUs (AMD EPYC).", "r²SCAN+rVV10 potentials and edges of a bulk crystal in our DFT code (7 atoms): 18 s on 16 vCPUs (Intel Xeon).", "HSE06 band edges of a bulk crystal in our DFT code (7 atoms): 31 s on 16 vCPUs (AMD EPYC).", "r²SCAN+rVV10 relaxation of a slab in our DFT code, 5 runs (42 to 86 atoms): 52 to 778 s each on 16 vCPUs (AMD EPYC).", "r²SCAN+rVV10 single point of a slab in our DFT code, 5 runs (42 to 86 atoms): 61 to 429 s each on 16 vCPUs (AMD EPYC, Intel Xeon).", "HSE06 band edges of GeSb₂Te₄, at listed points and over the zone, in our DFT code (7 atoms): 35 s on 16 vCPUs (Intel Xeon).", "HSE06 band edges of GeSb₂Te₄ over the zone, without and with spin–orbit coupling, each started from r²SCAN, in our DFT code (7 atoms): 131 s on 16 vCPUs (Intel Xeon)."]}